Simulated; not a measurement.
{"material": "Ama2 Sr₂SnS₄(100) on R-3 Zn₂SiO₄(11-20)", "family": "junctions of semiconductors and insulators", "design": {"substrate": "Zn2SiO4", "film": "Sr2SnS4", "fit": 1}, "method": "One abrupt interface between two stoichiometric slabs in vacuum, at 0 K, with the film strained to the substrate. Indices are on the axes of each space group's standard setting. Each crystal was relaxed beforehand in r²SCAN+rVV10 in VASP. The learned potential PET-MAD ranked its faces and endings, and with D3 chose the arrangement, and but for magnetic metals and some other magnets set the film's thinning and inner displacements and each slab's far face, which DFT holds as they are. r²SCAN+rVV10 in our DFT code (PAW, 480 eV, dipole correction) relaxed up to 6 Å on each side of the interface, and the same atoms of each slab alone, for up to three pairs of endings. The values are those of the pair with the highest work of separation less the cost of its two cuts, which is the potential's less what the bare slabs gain in DFT. Band edges are those of the unstrained bulk crystals in HSE06, plus any spin–orbit shift from r²SCAN in VASP, lined up by the atoms' potentials in each slab's middle, and followed to the interface along any field there.", "check_against_measurements": {"summary": "The valence offsets were compared with published measurements on 103 pairs, whatever face was measured, and the conduction offsets on 40, many of them derived from measured gaps. They were 0.91 and 0.93 eV off (root mean square). Half of the valence offsets were within 0.38 eV, but 19 missed by over 1 eV, and the worst by 3.9 eV. Sorted afterwards, those with a face that is said to be made neutral by a partly filled plane, or with a warning of a field, did no better than predicting no change, and those with a gap of over 6 eV were about 1.2 eV off. The work and the dipole are unchecked. About a fifth of the library was added after this comparison: most of its magnets, ordered alloys and semimetals, every crystal of over 24 atoms, and those with Pr, Nd or a noble gas.", "properties": {"valence offset": {"bar": "missed, with a mean error in a change of 0.92 eV, against a bar of 0.35 and 1.76 for predicting no change", "least_change_taken_as_resolved": "0.95 eV"}, "conduction offset": {"bar": "missed, with a mean error in a change of 0.70 eV, against a bar of 0.35 and 1.42 for predicting no change", "least_change_taken_as_resolved": "0.95 eV"}}}, "warnings": ["Only those faces of Zn₂SiO₄ that have small cells were tried, so it may have one of lower energy.", "Nothing tests how far the two crystals would react in time, or whether this interface could be grown. Other faces, endings or oxygen contents can give very different values."], "caution": "Some of these results are doubtful; see the notes after them.", "substrate": {"formula": "Zn2SiO4", "space_group": "R-3", "lattice_lengths_A": [13.916, 13.916, 9.281], "face": "(11-20)", "cells_in_the_ending": 1, "outer_planes_before_relaxing": "O, O₂ at 0.4 Å, Zn₂Si at 1.2 Å, Zn₂Si at 1.6 Å", "on_the_relaxed_bare_face": "each element's outermost atom lies at a depth of 0.0 Å for O, 0.4 Å for Zn and 1.1 Å for Si", "hse06_gap_eV": 4.85, "r2scan_rvv10_gap_without_spin_orbit_coupling_eV": 3.43, "spin_orbit_coupling_included": true, "bare_ionisation_energy_eV": 9.08, "bare_electron_affinity_eV": 4.23}, "film": {"formula": "Sr2SnS4", "space_group": "Ama2", "lattice_lengths_A": [9.994, 10.327, 7.275], "face": "(100)", "cells_in_the_ending": 2, "outer_planes_before_relaxing": "Sr, S₂ at 0.5 Å, Sr₂Sn₂S₄ at 2.5 Å", "on_the_relaxed_bare_face": "each element's outermost atom lies at a depth of 0.0 Å for Sr, 0.2 Å for S and 2.0 Å for Sn", "note": "The lattice lengths are the unstrained crystal's, and the bare levels the strained film's.", "hse06_gap_eV": 3.59, "r2scan_rvv10_gap_without_spin_orbit_coupling_eV": 3.03, "spin_orbit_coupling_included": true, "bare_ionisation_energy_eV": 5.47, "bare_electron_affinity_eV": 1.89}, "fit": "4 cells of Sr₂SnS₄(100) on 2 of Zn₂SiO₄(11-20), with [010] along [1-102], in 149.1 Å² and 364 atoms; the film is strained by +4.0% and −4.6% in the plane and +0.3% along its normal", "values": {"valence_offset_eV": 1.78, "conduction_offset_eV": 0.52, "work_of_separation_J_per_m2": 0.89, "shortest_distance_across_A": 2.3, "interface_dipole_eV": -1.82, "alignment": "staggered (type II), with the lower conduction edge in Zn₂SiO₄ and the higher valence edge in Sr₂SnS₄"}, "standard_errors": {}, "definitions": {"valence_offset_eV": "The film's valence edge less the substrate's.", "conduction_offset_eV": "The film's conduction edge less the substrate's.", "work_of_separation_J_per_m2": "The energy to part the interface into two relaxed slabs, with the film still strained.", "shortest_distance_across_A": "The shortest distance between an atom of the substrate and one of the film.", "interface_dipole_eV": "How far joining raises the film's levels against the substrate's, from where a common vacuum level puts them."}, "search": ["the learned potential PET-MAD, with D3's dispersion, relaxed 32 placings, and has a work of separation of 0.90 J/m² for this one", "Zn₂SiO₄ ends, before relaxing and in one cell of its face, in O, O₂ at 0.4 Å, Zn₂Si at 1.2 Å, Zn₂Si at 1.6 Å", "Sr₂SnS₄(100) is made neutral by a partly filled outer plane, and ends, before relaxing and in 2 cells of its face, in Sr, S₂ at 0.5 Å, Sr₂Sn₂S₄ at 2.5 Å"], "other_endings": [], "bonding": "shortest distance across 2.30 Å (S–Zn, the film's atom first); contacts within 1.17 times their covalent radii and 0.7 Å of both atoms' shortest: S–Zn 4.7 per nm² at 2.30–2.57 Å, Sr–O 5.4 per nm² at 2.37–2.90 Å", "structure": {"cell_A": [[-5.275, 8.661, 0.0], [-11.945, -8.661, 0.0], [0.0, 0.0, 53.76]], "symbols": "O O O Zn Zn Si Zn Si Zn O O O O O O O O O Zn Zn Si Si Zn Zn O O O O O O O O O Zn Si Zn Si Zn Zn O O O O O O Zn Zn Si Zn Si Zn O O O O O O O O O Zn Zn Si Si Zn Zn O O O O O O O O O Zn Si Zn Si Zn Zn O O O O O O Zn Zn Si Zn Si Zn O O O O O O O O O Zn Zn Si Si Zn Zn O O O O O O O O O Zn Si Zn Si Zn Zn O O O O O O Zn Zn Si Zn Si Zn O O O O O O O O O Zn Zn Si Si Zn Zn O O O O O O O O O Zn Si Zn Si Zn Zn O O O O O O Zn Zn Si Zn Si Zn O O O O O O O O O Zn Zn Si Si Zn Zn O O O O O O O O O Zn Si Zn Si Zn Zn O O O O O O Zn Zn Si Zn Si Zn O O O O O O O O O Zn Zn Si Si Zn Zn O O O O O O O O O Zn Si Zn Si Zn Zn O O O Sr S S Sr Sn S S Sr Sn S S S S Sr Sr S S Sr Sn S S Sr Sn S S S S Sr Sr S S Sr Sn S S Sr Sn S S S S Sr Sr S S Sr Sn S S Sr Sn S S S S Sr Sr S S Sr Sn S S Sr Sn S S S S Sr Sr S S Sr Sn S S Sr Sn S S S S Sr Sr S S Sr Sn S S Sr Sn S S S S Sr Sr S S Sr Sn S S Sr Sn S S S S Sr", "substrate_atoms": 252, "positions_from_the_learned_potential_A": [[-16.49, -0.39, 6.75], [-10.95, -1.74, 6.79], [-11.87, -4.28, 6.65], [-9.73, -0.5, 7.4], [-12.31, -5.65, 7.75], [-11.3, -3.08, 7.56], [-4.91, 4.58, 8.2], [-15.91, -1.16, 8.04], [-6.08, 1.47, 8.6], [-15.5, -2.78, 7.98], [-14.55, -0.42, 8.62], [-10.05, -3.72, 8.49], [-4.6, 2.66, 8.48], [-12.38, -2.7, 8.78], [-5.3, 7.55, 8.99], [-2.05, 3.19, 8.66], [-2.78, 0.62, 8.61], [-11.21, -6.59, 8.96], [-14.07, -3.53, 9.1], [-12.62, -0.81, 9.09], [-3.16, 2.11, 9.13], [-11.26, -6.43, 10.6], [-10.27, -3.48, 10.4], [-9.06, -0.64, 10.75], [-3.37, 2.15, 10.76], [-11.5, -4.89, 11.06], [-12.35, -7.43, 11.23], [-14.45, -3.52, 11.02], [-10.59, -1.74, 11.14], [-6.41, 1.71, 10.99], [-12.99, -0.74, 11.07], [-5.12, 4.74, 11.21], [-16.05, -1.41, 11.49], [-4.95, 2.84, 11.67], [-3.87, 5.68, 11.74], [-14.67, -0.1, 11.72], [-11.83, -1.24, 12.07], [-2.07, 1.64, 12.12], [-12.97, -4.1, 12.15], [-11.26, -0.01, 12.97], [-12.27, -2.5, 13.03], [-13.54, -5.55, 13.29], [-3.68, 5.55, 13.35], [-4.95, 2.5, 13.62], [-5.96, 0.01, 13.68], [-4.25, 4.1, 14.5], [-15.15, -1.64, 14.53], [-5.39, 1.24, 14.57], [-2.43, 0.09, 14.91], [-13.31, -5.65, 14.91], [-12.17, -2.8, 14.98], [-1.1, 1.45, 15.29], [-12.05, -4.71, 15.35], [-4.15, 0.77, 15.51], [-10.69, -1.69, 15.56], [-6.58, 1.71, 15.59], [-2.75, 3.54, 15.6], [-4.75, 7.43, 15.64], [-5.65, 4.9, 15.65], [-13.79, -2.15, 15.82], [-8.12, 0.66, 16.11], [-6.96, 3.53, 16.16], [-5.92, 6.43, 16.16], [-13.93, -2.1, 17.45], [-4.29, 0.8, 17.45], [-3.12, 3.67, 17.49], [-6.06, 6.48, 17.78], [-14.21, -0.57, 17.95], [-15.11, -3.1, 17.96], [-11.83, -7.87, 18.01], [-4.66, 2.62, 18.01], [-12.51, -2.64, 18.04], [-7.1, 3.56, 18.09], [-2.53, 0.38, 18.25], [-13.49, -5.78, 18.32], [-11.02, -1.53, 18.63], [-1.27, 1.32, 18.69], [-12.15, -4.42, 18.7], [-5.85, 3.09, 19.03], [-4.71, 5.97, 19.08], [-6.99, 0.23, 19.1], [-5.29, 4.33, 19.93], [-6.3, 1.83, 19.99], [-16.17, -1.22, 20.25], [-1.04, 1.22, 20.31], [-10.92, -1.83, 20.58], [-11.93, -4.33, 20.63], [-10.23, -0.23, 21.46], [-12.51, -5.97, 21.49], [-11.37, -3.09, 21.53], [-5.02, 4.47, 21.85], [-15.94, -1.34, 21.87], [-6.21, 1.57, 21.91], [-3.69, 5.78, 22.28], [-14.69, -0.38, 22.29], [-10.15, -3.53, 22.54], [-4.73, 2.65, 22.46], [-12.57, -2.61, 22.56], [-5.38, 7.87, 22.54], [-2.12, 3.14, 22.6], [-3.02, 0.62, 22.54], [-11.21, -6.54, 22.78], [-14.05, -3.68, 23.33], [-12.99, -0.83, 23.18], [-3.3, 2.15, 23.08], [-11.41, -6.42, 24.41], [-10.57, -3.45, 24.55], [-9.3, -0.69, 24.42], [-3.5, 2.15, 24.69], [-11.67, -4.92, 24.87], [-12.6, -7.42, 24.93], [-14.68, -3.59, 25.09], [-10.82, -1.61, 25.09], [-6.59, 1.73, 25.07], [-13.22, -0.52, 25.06], [-5.4, 4.65, 25.43], [-4.47, 7.16, 25.4], [-5.05, 2.77, 25.74], [-4.07, 5.6, 25.78], [-14.96, -0.17, 25.78], [-12.07, -1.12, 26.09], [-2.28, 1.46, 26.01], [-14.04, -3.01, 27.89], [-11.46, 0.12, 27.01], [-12.65, -2.31, 26.91], [-3.93, 5.58, 27.42], [-7.88, -0.39, 6.75], [-7.62, 6.92, 6.79], [-8.54, 4.38, 6.65], [-1.12, -0.5, 7.4], [-8.98, 3.01, 7.75], [-7.97, 5.58, 7.56], [-8.24, -4.08, 8.2], [-7.3, -1.16, 8.04], [-14.69, 1.47, 8.6], [-6.89, -2.78, 7.98], [-5.94, -0.42, 8.62], [-6.72, 4.94, 8.49], [-13.21, 2.66, 8.48], [-3.77, -2.7, 8.78], [-8.64, -1.11, 8.99], [-10.66, 3.19, 8.66], [-11.39, 0.62, 8.61], [-7.88, 2.07, 8.96], [-5.46, -3.53, 9.1], [-4.01, -0.81, 9.09], [-11.77, 2.11, 9.13], [-7.92, 2.24, 10.6], [-6.93, 5.18, 10.4], [-5.73, 8.02, 10.75], [-11.98, 2.15, 10.76], [-8.16, 3.77, 11.06], [-9.02, 1.23, 11.23], [-5.84, -3.52, 11.02], [-7.25, 6.92, 11.14], [-9.74, -6.95, 10.99], [-4.38, -0.74, 11.07], [-8.45, -3.92, 11.21], [-7.44, -1.41, 11.49], [-8.29, -5.82, 11.67], [-7.21, -2.98, 11.74], [-6.06, -0.1, 11.72], [-3.22, -1.24, 12.07], [-10.68, 1.64, 12.12], [-9.63, 4.56, 12.15], [-2.65, -0.01, 12.97], [-3.66, -2.5, 13.03], [-10.2, 3.11, 13.29], [-7.02, -3.11, 13.35], [-13.56, 2.5, 13.62], [-14.57, 0.01, 13.68], [-7.59, -4.56, 14.5], [-6.54, -1.64, 14.53], [-14.0, 1.24, 14.57], [-11.04, 0.09, 14.91], [-9.98, 3.01, 14.91], [-8.83, 5.87, 14.98], [-9.71, 1.45, 15.29], [-8.71, 3.95, 15.35], [-12.76, 0.77, 15.51], [-7.35, 6.97, 15.56], [-9.92, -6.95, 15.59], [-11.36, 3.54, 15.6], [-8.08, -1.23, 15.64], [-8.99, -3.76, 15.65], [-5.18, -2.15, 15.82], [-11.46, -8.01, 16.11], [-10.29, -5.13, 16.16], [-9.26, -2.23, 16.16], [-5.32, -2.1, 17.45], [-12.9, 0.8, 17.45], [-11.73, 3.67, 17.49], [-9.4, -2.18, 17.78], [-5.6, -0.57, 17.95], [-6.5, -3.1, 17.96], [-8.5, 0.79, 18.01], [-13.27, 2.62, 18.01], [-3.9, -2.64, 18.04], [-10.43, -5.1, 18.09], [-11.14, 0.38, 18.25], [-10.15, 2.88, 18.32], [-2.41, -1.53, 18.63], [-9.88, 1.32, 18.69], [-8.81, 4.24, 18.7], [-9.19, -5.57, 19.03], [-8.05, -2.69, 19.08], [-15.6, 0.23, 19.1], [-8.63, -4.34, 19.93], [-9.63, -6.83, 19.99], [-7.57, -1.22, 20.25], [-9.65, 1.22, 20.31], [-7.59, 6.83, 20.58], [-8.59, 4.34, 20.63], [-1.62, -0.23, 21.46], [-9.17, 2.69, 21.49], [-8.03, 5.57, 21.53], [-8.49, -4.21, 21.87], [-7.39, -1.33, 21.88], [-14.88, 1.51, 21.92], [-7.11, -2.89, 22.21], [-6.14, -0.38, 22.48], [-6.8, 5.04, 22.43], [-13.38, 2.64, 22.66], [-4.01, -2.62, 22.46], [-8.76, -0.76, 22.55], [-10.78, 3.1, 22.48], [-11.64, 0.55, 22.61], [-7.85, 2.13, 22.77], [-5.52, -3.7, 22.98], [-4.15, -0.83, 23.06], [-11.86, 2.07, 23.11], [-8.02, 2.24, 24.4], [-6.97, 5.02, 24.35], [-5.89, 8.01, 24.4], [-11.96, 2.23, 24.74], [-8.36, 3.76, 24.86], [-9.18, 1.21, 24.89], [-5.9, -3.56, 24.85], [-7.52, 6.87, 24.52], [-9.97, -7.0, 25.04], [-4.48, -0.61, 25.02], [-8.56, -3.95, 25.22], [-7.59, -1.45, 24.99], [-8.56, -5.8, 24.7], [-7.26, -2.95, 25.53], [-6.28, -0.12, 24.73], [-3.2, -1.33, 25.76], [-10.67, 1.57, 26.06], [-9.74, 4.54, 26.07], [-2.2, -0.38, 26.61], [-3.71, -2.49, 26.76], [-6.97, -2.9, 27.1], [-7.96, 1.81, 46.83], [-13.17, 0.29, 46.61], [-6.99, -1.05, 47.11], [-8.83, -2.3, 45.09], [-11.61, 1.2, 45.05], [-11.79, -2.49, 45.01], [-9.33, 0.51, 44.69], [-15.16, 0.73, 44.31], [-11.61, -4.88, 45.22], [-11.3, 3.54, 45.48], [-9.27, -5.23, 45.27], [-12.59, 0.81, 42.89], [-6.48, -1.76, 43.25], [-7.32, 1.47, 42.54], [-7.53, -4.91, 42.66], [-10.13, -3.33, 42.01], [-9.78, 3.17, 42.01], [-11.11, 1.13, 40.07], [-9.01, -2.45, 40.07], [-12.51, -1.42, 40.07], [-8.44, -0.1, 40.07], [-11.46, -5.37, 40.07], [-14.64, -0.29, 40.07], [-6.89, -3.59, 40.07], [-14.06, 2.06, 40.07], [-10.13, -3.32, 38.13], [-9.78, 3.17, 38.13], [-7.31, 1.48, 37.6], [-7.66, -5.02, 37.6], [-12.45, 0.63, 37.03], [-6.83, -1.53, 37.03], [-9.03, -2.14, 35.06], [-11.34, 1.45, 35.06], [-11.85, -2.61, 35.06], [-9.03, 0.98, 35.06], [-14.66, 0.02, 35.06], [-11.69, -5.05, 35.06], [-11.5, 3.88, 35.06], [-9.38, -5.52, 35.06], [-12.49, 0.54, 33.17], [-6.81, -1.57, 33.15], [-7.23, 1.23, 32.17], [-7.49, -5.07, 32.52], [-9.98, -3.25, 32.18], [-9.78, 2.79, 31.65], [-10.9, 0.7, 29.41], [-8.88, -2.52, 30.15], [-12.6, -1.55, 29.91], [-8.19, -0.26, 29.72], [-11.25, -5.51, 30.42], [-14.53, -0.21, 30.02], [-6.73, -3.6, 30.18], [-13.76, 2.04, 30.29], [-10.27, -3.52, 28.5], [-10.15, 3.1, 27.82], [-7.93, -4.98, 27.86], [-13.93, -2.52, 46.83], [-7.2, 4.62, 46.61], [-12.97, -5.39, 47.11], [-2.86, 2.03, 45.09], [-5.64, 5.53, 45.05], [-5.81, 1.84, 45.01], [-3.36, 4.84, 44.69], [-9.19, 5.06, 44.31], [-5.64, -0.55, 45.22], [-5.33, 7.87, 45.48], [-3.3, -0.9, 45.27], [-6.62, 5.14, 42.89], [-12.45, -6.09, 43.25], [-13.29, -2.86, 42.54], [-1.56, -0.58, 42.66], [-4.16, 1.0, 42.01], [-15.75, -1.16, 42.01], [-5.14, 5.46, 40.07], [-3.04, 1.88, 40.07], [-6.54, 2.91, 40.07], [-14.41, -4.43, 40.07], [-5.49, -1.03, 40.07], [-8.66, 4.04, 40.07], [-0.92, 0.74, 40.07], [-8.09, 6.39, 40.07], [-4.16, 1.01, 38.13], [-15.75, -1.16, 38.13], [-13.28, -2.85, 37.6], [-1.69, -0.69, 37.6], [-6.48, 4.96, 37.03], [-12.8, -5.86, 37.03], [-3.06, 2.19, 35.06], [-5.37, 5.78, 35.06], [-5.88, 1.72, 35.06], [-15.0, -3.36, 35.06], [-8.68, 4.35, 35.06], [-5.71, -0.72, 35.06], [-5.53, 8.21, 35.06], [-3.4, -1.19, 35.06], [-6.63, 5.02, 33.16], [-12.85, -5.79, 33.09], [-13.09, -2.67, 32.5], [-1.77, -0.67, 32.4], [-4.14, 1.61, 31.78], [-15.87, -1.27, 31.77], [-4.71, 4.55, 31.15], [-2.97, 1.96, 29.68], [-6.59, 3.13, 29.51], [-14.04, -4.4, 29.8], [-5.56, -1.53, 28.43], [-8.72, 4.05, 29.92], [-0.99, 0.69, 29.88], [-8.35, 6.41, 30.05], [-4.15, 1.63, 27.61], [-15.65, 0.22, 27.95], [-6.02, 6.97, 28.0]], "relaxed_positions_A": [[-16.49, -0.39, 6.75], [-10.95, -1.74, 6.79], [-11.87, -4.28, 6.65], [-9.73, -0.5, 7.4], [-12.31, -5.65, 7.75], [-11.3, -3.08, 7.56], [-4.91, 4.58, 8.2], [-15.91, -1.16, 8.04], [-6.08, 1.47, 8.6], [-15.5, -2.78, 7.98], [-14.55, -0.42, 8.62], [-10.05, -3.72, 8.49], [-4.6, 2.66, 8.48], [-12.38, -2.7, 8.78], [-5.3, 7.55, 8.99], [-2.05, 3.19, 8.66], [-2.78, 0.62, 8.61], [-11.21, -6.59, 8.96], [-14.07, -3.53, 9.1], [-12.62, -0.81, 9.09], [-3.16, 2.11, 9.13], [-11.26, -6.43, 10.6], [-10.27, -3.48, 10.4], [-9.06, -0.64, 10.75], [-3.37, 2.15, 10.76], [-11.5, -4.89, 11.06], [-12.35, -7.43, 11.23], [-14.45, -3.52, 11.02], [-10.59, -1.74, 11.14], [-6.41, 1.71, 10.99], [-12.99, -0.74, 11.07], [-5.12, 4.74, 11.21], [-16.05, -1.41, 11.49], [-4.95, 2.84, 11.67], [-3.87, 5.68, 11.74], [-14.67, -0.1, 11.72], [-11.83, -1.24, 12.07], [-2.07, 1.64, 12.12], [-12.97, -4.1, 12.15], [-11.26, -0.01, 12.97], [-12.27, -2.5, 13.03], [-13.54, -5.55, 13.29], [-3.68, 5.55, 13.35], [-4.95, 2.5, 13.62], [-5.96, 0.01, 13.68], [-4.25, 4.1, 14.5], [-15.15, -1.64, 14.53], [-5.39, 1.24, 14.57], [-2.43, 0.09, 14.91], [-13.31, -5.65, 14.91], [-12.17, -2.8, 14.98], [-1.1, 1.45, 15.29], [-12.05, -4.71, 15.35], [-4.15, 0.77, 15.51], [-10.69, -1.69, 15.56], [-6.58, 1.71, 15.59], [-2.75, 3.54, 15.6], [-4.75, 7.43, 15.64], [-5.65, 4.9, 15.65], [-13.79, -2.15, 15.82], [-8.12, 0.66, 16.11], [-6.96, 3.53, 16.16], [-5.92, 6.43, 16.16], [-13.93, -2.1, 17.45], [-4.29, 0.8, 17.45], [-3.12, 3.67, 17.49], [-6.06, 6.48, 17.78], [-14.21, -0.57, 17.95], [-15.11, -3.1, 17.96], [-11.83, -7.87, 18.01], [-4.66, 2.62, 18.01], [-12.51, -2.64, 18.04], [-7.1, 3.56, 18.09], [-2.53, 0.38, 18.25], [-13.49, -5.78, 18.32], [-11.02, -1.53, 18.63], [-1.27, 1.32, 18.69], [-12.15, -4.42, 18.7], [-5.85, 3.09, 19.03], [-4.71, 5.97, 19.08], [-6.99, 0.23, 19.1], [-5.29, 4.33, 19.93], [-6.3, 1.83, 19.99], [-16.17, -1.22, 20.25], [-1.04, 1.22, 20.31], [-10.92, -1.83, 20.58], [-11.93, -4.33, 20.63], [-10.23, -0.23, 21.46], [-12.51, -5.97, 21.49], [-11.37, -3.09, 21.53], [-5.01, 4.48, 21.85], [-15.93, -1.34, 21.87], [-6.21, 1.58, 21.92], [-3.68, 5.79, 22.28], [-14.68, -0.37, 22.29], [-10.15, -3.53, 22.53], [-4.74, 2.67, 22.46], [-12.57, -2.62, 22.56], [-5.38, 7.87, 22.54], [-2.13, 3.15, 22.58], [-3.03, 0.62, 22.53], [-11.21, -6.55, 22.77], [-14.03, -3.69, 23.34], [-12.98, -0.83, 23.18], [-3.31, 2.15, 23.07], [-11.42, -6.41, 24.4], [-10.58, -3.44, 24.55], [-9.28, -0.67, 24.42], [-3.51, 2.16, 24.68], [-11.67, -4.91, 24.85], [-12.6, -7.42, 24.91], [-14.72, -3.6, 25.07], [-10.82, -1.59, 25.03], [-6.59, 1.76, 25.06], [-13.22, -0.53, 25.08], [-5.41, 4.7, 25.54], [-4.46, 7.19, 25.44], [-5.04, 2.81, 25.72], [-4.04, 5.63, 25.82], [-14.95, -0.13, 25.81], [-12.04, -1.14, 26.08], [-2.29, 1.46, 26.0], [-13.9, -2.99, 27.96], [-11.48, 0.09, 27.03], [-12.59, -2.43, 26.8], [-3.85, 5.68, 27.46], [-7.88, -0.39, 6.75], [-7.62, 6.92, 6.79], [-8.54, 4.38, 6.65], [-1.12, -0.5, 7.4], [-8.98, 3.01, 7.75], [-7.97, 5.58, 7.56], [-8.24, -4.08, 8.2], [-7.3, -1.16, 8.04], [-14.69, 1.47, 8.6], [-6.89, -2.78, 7.98], [-5.94, -0.42, 8.62], [-6.72, 4.94, 8.49], [-13.21, 2.66, 8.48], [-3.77, -2.7, 8.78], [-8.64, -1.11, 8.99], [-10.66, 3.19, 8.66], [-11.39, 0.62, 8.61], [-7.88, 2.07, 8.96], [-5.46, -3.53, 9.1], [-4.01, -0.81, 9.09], [-11.77, 2.11, 9.13], [-7.92, 2.24, 10.6], [-6.93, 5.18, 10.4], [-5.73, 8.02, 10.75], [-11.98, 2.15, 10.76], [-8.16, 3.77, 11.06], [-9.02, 1.23, 11.23], [-5.84, -3.52, 11.02], [-7.25, 6.92, 11.14], [-9.74, -6.95, 10.99], [-4.38, -0.74, 11.07], [-8.45, -3.92, 11.21], [-7.44, -1.41, 11.49], [-8.29, -5.82, 11.67], [-7.21, -2.98, 11.74], [-6.06, -0.1, 11.72], [-3.22, -1.24, 12.07], [-10.68, 1.64, 12.12], [-9.63, 4.56, 12.15], [-2.65, -0.01, 12.97], [-3.66, -2.5, 13.03], [-10.2, 3.11, 13.29], [-7.02, -3.11, 13.35], [-13.56, 2.5, 13.62], [-14.57, 0.01, 13.68], [-7.59, -4.56, 14.5], [-6.54, -1.64, 14.53], [-14.0, 1.24, 14.57], [-11.04, 0.09, 14.91], [-9.98, 3.01, 14.91], [-8.83, 5.87, 14.98], [-9.71, 1.45, 15.29], [-8.71, 3.95, 15.35], [-12.76, 0.77, 15.51], [-7.35, 6.97, 15.56], [-9.92, -6.95, 15.59], [-11.36, 3.54, 15.6], [-8.08, -1.23, 15.64], [-8.99, -3.76, 15.65], [-5.18, -2.15, 15.82], [-11.46, -8.01, 16.11], [-10.29, -5.13, 16.16], [-9.26, -2.23, 16.16], [-5.32, -2.1, 17.45], [-12.9, 0.8, 17.45], [-11.73, 3.67, 17.49], [-9.4, -2.18, 17.78], [-5.6, -0.57, 17.95], [-6.5, -3.1, 17.96], [-8.5, 0.79, 18.01], [-13.27, 2.62, 18.01], [-3.9, -2.64, 18.04], [-10.43, -5.1, 18.09], [-11.14, 0.38, 18.25], [-10.15, 2.88, 18.32], [-2.41, -1.53, 18.63], [-9.88, 1.32, 18.69], [-8.81, 4.24, 18.7], [-9.19, -5.57, 19.03], [-8.05, -2.69, 19.08], [-15.6, 0.23, 19.1], [-8.63, -4.34, 19.93], [-9.63, -6.83, 19.99], [-7.57, -1.22, 20.25], [-9.65, 1.22, 20.31], [-7.59, 6.83, 20.58], [-8.59, 4.34, 20.63], [-1.62, -0.23, 21.46], [-9.17, 2.69, 21.49], [-8.03, 5.57, 21.53], [-8.49, -4.2, 21.87], [-7.38, -1.32, 21.88], [-14.86, 1.51, 21.92], [-7.11, -2.88, 22.21], [-6.14, -0.37, 22.47], [-6.79, 5.05, 22.44], [-13.38, 2.65, 22.66], [-4.01, -2.61, 22.46], [-8.75, -0.77, 22.54], [-10.77, 3.09, 22.5], [-11.64, 0.55, 22.61], [-7.85, 2.14, 22.8], [-5.51, -3.69, 22.99], [-4.18, -0.82, 23.03], [-11.86, 2.08, 23.12], [-8.03, 2.24, 24.42], [-6.94, 5.03, 24.37], [-5.88, 8.01, 24.4], [-11.99, 2.21, 24.75], [-8.36, 3.77, 24.87], [-9.2, 1.22, 24.9], [-5.91, -3.55, 24.85], [-7.5, 6.86, 24.53], [-9.98, -6.99, 24.99], [-4.45, -0.59, 24.99], [-8.57, -3.93, 25.21], [-7.57, -1.43, 25.0], [-8.57, -5.77, 24.7], [-7.27, -2.94, 25.54], [-6.26, -0.1, 24.77], [-3.2, -1.33, 25.76], [-10.69, 1.55, 26.09], [-9.75, 4.54, 26.07], [-2.2, -0.38, 26.61], [-3.76, -2.47, 26.74], [-6.98, -2.92, 27.11], [-7.96, 1.77, 46.82], [-13.17, 0.25, 46.6], [-6.99, -1.1, 47.1], [-8.83, -2.34, 45.08], [-11.61, 1.16, 45.04], [-11.79, -2.53, 45.0], [-9.33, 0.47, 44.68], [-15.16, 0.69, 44.3], [-11.61, -4.92, 45.21], [-11.3, 3.49, 45.47], [-9.27, -5.27, 45.26], [-12.59, 0.77, 42.88], [-6.48, -1.8, 43.24], [-7.32, 1.43, 42.53], [-7.53, -4.95, 42.65], [-10.13, -3.37, 42.0], [-9.78, 3.13, 42.0], [-11.11, 1.09, 40.06], [-9.01, -2.49, 40.06], [-12.51, -1.46, 40.06], [-8.44, -0.14, 40.06], [-11.46, -5.41, 40.06], [-14.64, -0.33, 40.06], [-6.89, -3.63, 40.06], [-14.06, 2.02, 40.06], [-10.13, -3.37, 38.12], [-9.78, 3.13, 38.12], [-7.31, 1.44, 37.59], [-7.66, -5.06, 37.59], [-12.45, 0.59, 37.02], [-6.83, -1.57, 37.02], [-9.03, -2.19, 35.05], [-11.34, 1.41, 35.05], [-11.85, -2.65, 35.05], [-9.03, 0.93, 35.05], [-14.66, -0.02, 35.05], [-11.69, -5.09, 35.05], [-11.5, 3.84, 35.05], [-9.38, -5.56, 35.05], [-12.48, 0.5, 33.14], [-6.81, -1.62, 33.13], [-7.25, 1.2, 32.19], [-7.5, -5.06, 32.53], [-10.01, -3.25, 32.16], [-9.8, 2.78, 31.67], [-10.96, 0.69, 29.43], [-8.88, -2.53, 30.14], [-12.74, -1.57, 29.76], [-8.22, -0.27, 29.7], [-11.26, -5.54, 30.38], [-14.62, -0.17, 29.95], [-6.74, -3.62, 30.17], [-13.74, 2.04, 30.3], [-10.29, -3.5, 28.49], [-10.19, 3.12, 27.82], [-7.96, -4.98, 27.84], [-13.93, -2.56, 46.82], [-7.2, 4.58, 46.6], [-12.97, -5.43, 47.1], [-2.86, 1.99, 45.08], [-5.64, 5.49, 45.04], [-5.81, 1.8, 45.0], [-3.36, 4.8, 44.68], [-9.19, 5.02, 44.3], [-5.64, -0.59, 45.21], [-5.33, 7.82, 45.47], [-3.3, -0.94, 45.26], [-6.62, 5.1, 42.88], [-12.45, -6.13, 43.24], [-13.29, -2.9, 42.53], [-1.56, -0.62, 42.65], [-4.16, 0.96, 42.0], [-15.75, -1.21, 42.0], [-5.14, 5.42, 40.06], [-3.04, 1.84, 40.06], [-6.54, 2.87, 40.06], [-14.41, -4.47, 40.06], [-5.49, -1.08, 40.06], [-8.66, 4.0, 40.06], [-0.92, 0.7, 40.06], [-8.09, 6.35, 40.06], [-4.16, 0.96, 38.12], [-15.75, -1.2, 38.12], [-13.28, -2.89, 37.59], [-1.69, -0.73, 37.59], [-6.48, 4.92, 37.02], [-12.8, -5.9, 37.02], [-3.06, 2.14, 35.05], [-5.37, 5.74, 35.05], [-5.88, 1.68, 35.05], [-15.0, -3.4, 35.05], [-8.68, 4.31, 35.05], [-5.71, -0.76, 35.05], [-5.53, 8.17, 35.05], [-3.4, -1.23, 35.05], [-6.62, 4.98, 33.14], [-12.83, -5.83, 33.07], [-13.07, -2.68, 32.46], [-1.85, -0.73, 32.42], [-4.17, 1.58, 31.79], [-15.9, -1.28, 31.68], [-4.78, 4.53, 31.04], [-2.98, 1.92, 29.72], [-6.66, 2.95, 29.52], [-14.04, -4.47, 29.83], [-5.55, -1.56, 28.43], [-8.74, 3.98, 29.91], [-1.02, 0.63, 29.95], [-8.28, 6.33, 29.98], [-4.13, 1.64, 27.62], [-15.66, 0.52, 27.89], [-5.91, 7.09, 27.95]], "largest_force_eV_per_A": 0.04}, "notes_on_the_results": {"warnings": ["The slab of Sr₂SnS₄ carries a field, by which its levels are put 0.16 eV higher at the interface than in its middle. The values are less sure for that.", "Sr₂SnS₄'s bare levels, and so the dipole, are those of its partly filled plane, and may be far from a real surface's. So may the line-up, where the crystals hardly bond.", "The joined cell has rearranged, moving an atom of Zn in Zn₂SiO₄ by 2.4 Å and an atom of S in Sr₂SnS₄ by 1.7 Å, and another search could end elsewhere.", "Alone, the slab of Zn₂SiO₄ has rearranged, moving an atom of Zn by 1.3 Å. Its bare levels are that slab's, and the work is measured against it.", "In the joined cell, through much of the slab of Sr₂SnS₄, some distances between neighbours have changed by about 0.3 Å beyond any strain, so it may no longer have the structure that is named."]}, "run_times": ["structure search with the learned potential PET-MAD and D3 (364 atoms): 2,082 s on 16 vCPUs (AMD EPYC).", "r²SCAN+rVV10 potentials and edges of a bulk crystal in our DFT code, 2 runs (14 to 42 atoms): 10 to 16 s each on 16 vCPUs (AMD EPYC, Intel Xeon).", "HSE06 band edges of a bulk crystal in our DFT code (42 atoms): 19 s on 60 vCPUs (AMD EPYC).", "HSE06 band edges of a bulk crystal in our DFT code (14 atoms): 14 s on 16 vCPUs (AMD EPYC).", "r²SCAN+rVV10 relaxation of a slab in our DFT code (364 atoms): 865 s on 60 vCPUs (AMD EPYC).", "r²SCAN+rVV10 single point of a slab in our DFT code (364 atoms): 245 s on 60 vCPUs (AMD EPYC).", "r²SCAN+rVV10 relaxation of a slab in our DFT code, 2 runs (112 to 252 atoms): 116 to 488 s each on 16 vCPUs (AMD EPYC, Intel Xeon).", "r²SCAN+rVV10 single point of a slab in our DFT code, 2 runs (112 to 252 atoms): 55 to 127 s each on 16 vCPUs (AMD EPYC)."]}